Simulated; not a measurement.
{"reaction": "MoO2I2 + Al(CH3)3 → MoO2(CH3)I + Al(CH3)2I", "what": "Exchange of ligands in the gas: I on Mo changes places with CH3 on the Al of Al(CH3)3.", "about": "One reaction of two uncharged molecules in the gas. The first is a precursor for atomic layer or chemical vapour deposition, a fragment of one or the product of its earlier exchanges, and the other a co-reactant, etchant, by-product or radical that it may meet. Such reactions run where doses overlap, and are only analogues of those on a surface. The reaction was listed by rule, so the same pair may react faster in another way, and its molecules may never have been made. Each is taken as a monomer, though some, such as BH3 and many of Al's, dimerise. Formulas show which atoms are joined, and no multiple bonds.", "method": {"program": "PySCF 2.15.1, in Gaussian basis sets with density fitting. Elements beyond Kr have scalar-relativistic core potentials, and lighter ones no relativity.", "search": "The learned potential OrbMol-v2 searched each molecule's shapes, conformers and spins. It sought the path from random guesses with the bonds half made, and by drawing the free molecules together, and followed each saddle down on both sides. Isomers of one complex are taken to interconvert freely.", "structures": "The lowest few forms of each molecule and the lowest path's saddles were relaxed in ωB97X-D3(BJ), in def2-TZVP with def2-SVP on C and H. So were that path's intermediates, and the reactants' complex and the deepest one where the potential binds them by over 34 kJ/mol, in one whole spin. That functional also gave the harmonic vibrations (by finite differences), the dipoles, the Mayer bond orders and the Hirshfeld charges, whose free atoms are spherical, spin-restricted Hartree–Fock ones.", "energies": "Single points on those structures in def2-TZVPD, with no counterpoise correction. ωB97M-V is the main method, and each molecule has the spin that is lowest in it. Open shells are unrestricted, and so is a singlet saddle, pair's complex or molecule with a partly filled d shell, where ωB97X-D3(BJ) finds that lower. Those states were tested for stability only in that functional, from which the others start. The d⁰ molecules of Cr, Ru and Os were tested too, unless a doubt says otherwise, but are taken as open shells only where all four functionals prefer that by 8 kJ/mol or more, since exact exchange favours it. Other singlet molecules are restricted and untested. r²SCAN has no exact exchange, and usually puts barriers too low. Spin–orbit coupling is left out, but for the levels of free O, OH and halogen atoms, which are from separate first-order PBE0 runs in our DFT code.", "CCSD(T)": "On restricted Hartree–Fock orbitals with a frozen core, in def2-TZVPP, plus MP2's change on going to def2-QZVPP. It isn't extrapolated to a complete basis. Transition metals' outer s and p shells, and the d shells of Ga to Br and In to I, are correlated in these valence bases with no counterpoise correction, which overbinds their saddles and complexes (by up to 26 kJ/mol, or 39%, in a few tests in MP2).", "thermal_terms": "Ideal gases at 1 bar, of rigid rotors with unscaled harmonic vibrations, each in one conformer. The entropy of modes under about 100 cm⁻¹ is damped by Grimme's formula. All the methods share these terms.", "rates": "Transition-state theory from the free reactants over each saddle, with Eckart's tunnelling. That is in series with their meeting, as hard spheres 5 Å across, and with the products' parting, by detailed balance with such a meeting (or for a single product, with its falling apart at kT/h). They're forward rates, in the limit of high pressure, with any complex in a steady state. An error of 10 kJ/mol changes one eightfold at 300 °C. The shared entropies' error can be tenfold too, and isn't in the spread."}, "known_errors": ["Against measurements on small molecules, ωB97M-V missed three of our five marks. Its reaction enthalpies are off by 7 kJ/mol on average (8%) in 27 cases with no transition metal, which passed, and by 20 (24%) in 14 with one, which missed. Its 16 rates of abstraction are off threefold on average, which passed. Its 12 other rates are off twentyfold, and their changes between like cases by 106%, which missed. The worst are its only two of transition metals: Ti(NMe2)4 with NH3 is ten million times too slow, for no known reason, and Fe(CO)4 with H2, which changes spin, 20,000 times too fast. Its 20 activation energies are off by 7 kJ/mol (42%), which missed. In that order CCSD(T), which lacks that Ti case, is off by 6%, 16%, elevenfold, eightfold and 21%. Four more cases have no calculated rate. Nearly all the rates are of silanes and germanes, and none is of Mo, W, Ru, Rh or Ir, nor of an exchange between centres, a silylation, an addition to an oxo or a transfer of O.", "In 47 random cases with a rate, most of them small, a separate search from other random starts gave one over ten times higher in 1 (2%), by 300,000 times, and over ten times lower in 2.", "DFT refines only the potential's lowest saddle for a stage, unless that fails. "], "molecules": {"MoO2I2": {"spin": "singlet", "reacting_bonds": ["Mo–I 2.57 Å, order 1.12"], "charges_e": ["Mo +0.75"], "dipole_D": 1.74, "symmetry_number": 2}, "Al(CH3)3": {"spin": "singlet", "reacting_bonds": ["Al–C 1.96 Å, order 1.05"], "dipole_D": 0.01, "symmetry_number": 6}, "MoO2(CH3)I": {"spin": "singlet", "reacting_bonds": ["Mo–C 2.09 Å, order 1.06"], "charges_e": ["Mo +0.82"], "dipole_D": 2.53, "symmetry_number": 1}, "Al(CH3)2I": {"spin": "singlet", "reacting_bonds": ["Al–I 2.47 Å, order 1.13"], "charges_e": ["Al +0.53"], "dipole_D": 2.25, "symmetry_number": 2}}, "reaction_enthalpy_at_298_K_kJ_mol": {"ωB97M-V": -40.3, "PW6B95-D3(BJ)": -30.8, "PBE0-D3(BJ)": -34.7, "r²SCAN-D4": -30.9, "CCSD(T)": -30.5, "range": "9.8 kJ/mol, 29% of their mean size", "signs": "agree"}, "of_which_zero_point_kJ_mol": 2.3, "reaction_entropy_at_298_K_J_mol_K": 12.7, "ωB97M-V_reaction_free_energy_at_1_bar_kJ_mol": {"100 °C": -45.5, "200 °C": -47.4, "300 °C": -49.3, "400 °C": -51.4}, "paths": [{"whole_spin": "singlet", "tries": 176, "path": "The lowest found. A lower one may exist.", "stages": [{"imaginary_mode_cm-1": "105i", "enthalpy_over_the_free_reactants_at_298_K_kJ_mol": {"ωB97M-V": -32.3, "PW6B95-D3(BJ)": -45.5, "PBE0-D3(BJ)": -40.9, "r²SCAN-D4": -46.0, "range": "13.7 kJ/mol, 33% of their mean size", "signs": "agree"}, "of_which_zero_point_kJ_mol": 5.7, "entropy_at_298_K_J_mol_K": -190.9, "parting": ["Mo–I 2.56 Å, order 1.22", "Al–C 2.01 Å, order 0.87"], "forming": ["Mo–C 3.08 Å, order 0.20", "Al–I 4.54 Å, order 0.00"], "other_bonds_between_the_two": ["O–Al 1.99 Å, order 0.38"], "charge_on_the_first_reactants_atoms_e": 0.21, "structure_Å": "Mo 0.00 0.00 0.00; I 0.30 2.27 1.12; I -2.41 -0.60 0.62; O 0.35 0.23 -1.65; O 1.12 -0.98 0.70; Al 0.63 -1.49 -2.63; C -0.30 -1.14 -4.33; H 0.22 -0.38 -4.93; H -0.35 -2.06 -4.94; H -1.33 -0.80 -4.17; C 2.57 -1.71 -2.52; H 2.93 -1.69 -1.48; H 3.11 -0.92 -3.07; H 2.89 -2.68 -2.95; C -0.44 -2.69 -1.43; H -1.53 -2.61 -1.59; H -0.13 -3.63 -1.93; H -0.26 -2.87 -0.36"}], "lowest_complexes_found": [{"what": "the products' complex", "enthalpy_over_the_free_reactants_at_298_K_kJ_mol": {"ωB97M-V": -127.0, "PW6B95-D3(BJ)": -126.0, "PBE0-D3(BJ)": -123.9, "r²SCAN-D4": -111.9, "range": "15.1 kJ/mol, 12% of their mean size", "signs": "agree"}, "entropy_at_298_K_J_mol_K": -176.4, "parting": ["Mo–I 2.80 Å, order 0.83", "Al–C 4.45 Å, order 0.00"], "forming": ["Mo–C 2.11 Å, order 1.11", "Al–I 2.70 Å, order 0.43"], "other_bonds_between_the_two": ["O–Al 1.85 Å, order 0.65"], "charge_on_the_first_reactants_atoms_e": -0.02}, {"what": "the reactants' complex", "enthalpy_over_the_free_reactants_at_298_K_kJ_mol": {"ωB97M-V": -44.1, "PW6B95-D3(BJ)": -52.5, "PBE0-D3(BJ)": -49.5, "r²SCAN-D4": -54.4, "range": "10.3 kJ/mol, 21% of their mean size", "signs": "agree"}, "entropy_at_298_K_J_mol_K": -164.1, "parting": ["Mo–I 2.55 Å, order 1.21", "Al–C 1.98 Å, order 1.01"], "forming": ["Mo–C 3.59 Å, order 0.04", "Al–I 4.89 Å, order 0.00"], "other_bonds_between_the_two": ["O–Al 2.07 Å, order 0.31"], "charge_on_the_first_reactants_atoms_e": 0.25}]}], "rates": {"°C": [100, 200, 300, 400], "log10_rate_constant_cm3_per_molecule_and_s": {"ωB97M-V": [-11.9, -12.7, -13.1, -13.4], "PW6B95-D3(BJ)": [-10.2, -11.2, -11.9, -12.4], "PBE0-D3(BJ)": [-10.7, -11.7, -12.3, -12.7], "r²SCAN-D4": [-10.1, -11.2, -11.9, -12.4], "range": [1.8, 1.5, 1.2, 1.0]}, "ωB97M-V_log10_chance_per_collision": [-2.3, -3.2, -3.7, -4.0], "ωB97M-V_limited_at_300_°C_by": "a saddle", "ωB97M-V_tunnelling_factor_at_the_highest_saddle": [1.0, 1.0, 1.0, 1.0]}, "doubts": ["Some of these results are doubtful; see the notes after them."], "notes_on_the_results": {"doubts": ["Its highest saddle lies below the free reactants in electronic energy, where transition-state theory overstates the rate. No barrier was sought on the way into the complex before it."]}, "run_times": ["search over shapes, conformers and spins, with the learned potential OrbMol-v2, 4 runs (5 to 13 atoms): 18 to 26 s each on 4 vCPUs (AMD EPYC).", "ωB97X-D3(BJ) relaxations and vibrations, and single points in four functionals, in PySCF, 2 runs (5 to 8 atoms): 235 to 438 s each on 8 vCPUs (AMD EPYC, Intel Xeon).", "ωB97X-D3(BJ) relaxations and vibrations, and single points in four functionals, in PySCF, 2 runs (10 to 13 atoms): 277 to 320 s each on 4 vCPUs (AMD EPYC).", "search for a reaction's path, with the learned potential OrbMol-v2, 2 runs (18 atoms): 573 to 659 s each on 16 vCPUs (AMD EPYC).", "ωB97X-D3(BJ) saddle search and vibrations, and single points in four functionals, in PySCF (18 atoms): 1,426 s on 16 vCPUs (AMD EPYC).", "ωB97X-D3(BJ) relaxation of a complex, its vibrations, and single points in four functionals, in PySCF, 2 runs (18 atoms): 1,612 to 1,682 s each on 16 vCPUs (AMD EPYC).", "CCSD(T) in a triple-zeta basis, and MP2 in that and a quadruple-zeta one, in PySCF, 3 runs (5 to 13 atoms): 258 to 1,362 s each on 8 vCPUs (AMD EPYC).", "CCSD(T) in a triple-zeta basis, and MP2 in that and a quadruple-zeta one, in PySCF (8 atoms): 704 s on 16 vCPUs (AMD EPYC)."]}